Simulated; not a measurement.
{"material": "P-4m2 Ga₂AsP(100) [zincblende (110)] on F-43m BeS(110)", "family": "junctions of semiconductors and insulators", "design": {"substrate": "BeS", "film": "Ga2AsP", "fit": 1}, "method": "One abrupt interface between two stoichiometric slabs in vacuum, at 0 K, with the film strained to the substrate. Indices are on the axes of each space group's standard setting. Each crystal was relaxed beforehand in r²SCAN+rVV10 in VASP. The learned potential PET-MAD ranked its faces and endings, and with D3 chose the arrangement, and but for magnetic metals and some other magnets set the film's thinning and inner displacements and each slab's far face, which DFT holds as they are. r²SCAN+rVV10 in our DFT code (PAW, 480 eV, dipole correction) relaxed up to 6 Å on each side of the interface, and the same atoms of each slab alone, for up to three pairs of endings. The values are those of the pair with the highest work of separation less the cost of its two cuts, which is the potential's less what the bare slabs gain in DFT. Band edges are those of the unstrained bulk crystals in HSE06, plus any spin–orbit shift from r²SCAN in VASP, lined up by the atoms' potentials in each slab's middle, and followed to the interface along any field there.", "check_against_measurements": {"summary": "The valence offsets were compared with published measurements on 103 pairs, whatever face was measured, and the conduction offsets on 40, many of them derived from measured gaps. They were 0.91 and 0.93 eV off (root mean square). Half of the valence offsets were within 0.38 eV, but 19 missed by over 1 eV, and the worst by 3.9 eV. Sorted afterwards, those with a face that is said to be made neutral by a partly filled plane, or with a warning of a field, did no better than predicting no change, and those with a gap of over 6 eV were about 1.2 eV off. The work and the dipole are unchecked. About a fifth of the library was added after this comparison: most of its magnets, ordered alloys and semimetals, every crystal of over 24 atoms, and those with Pr, Nd or a noble gas.", "properties": {"valence offset": {"bar": "missed, with a mean error in a change of 0.92 eV, against a bar of 0.35 and 1.76 for predicting no change", "least_change_taken_as_resolved": "0.95 eV"}, "conduction offset": {"bar": "missed, with a mean error in a change of 0.70 eV, against a bar of 0.35 and 1.42 for predicting no change", "least_change_taken_as_resolved": "0.95 eV"}}}, "known_limit": "Our DFT code often warns that a k-mesh, which is shifted off Γ, lacks the crystal's symmetry. For 107 bulk crystals with that warning, the HSE06 gaps were within 0.1 eV of VASP's. Its effect on the slabs is untested.", "warnings": ["Under this face, Ga₂AsP's ordered cell has planes with unlike shares of As and P, where a random alloy's are alike. So its bare levels and the values belong to this ordering and ending, and needn't be the alloy's.", "Ga₂AsP is a small ordered cell, which stands for a crystal whose mixed atoms are usually disordered. Its gap and band edges may differ from a random one's by a few tenths of an eV.", "Nothing tests how far the two crystals would react in time, or whether this interface could be grown. Other faces, endings or oxygen contents can give very different values."], "substrate": {"formula": "BeS", "space_group": "F-43m", "lattice_lengths_A": [4.865, 4.865, 4.865], "face": "(110)", "cells_in_the_ending": 1, "outer_planes_before_relaxing": "BeS, BeS at 1.7 Å", "on_the_relaxed_bare_face": "each element's outermost atom lies at a depth of 0.0 Å for S and 0.5 Å for Be", "hse06_gap_eV": 4.08, "r2scan_rvv10_gap_without_spin_orbit_coupling_eV": 3.53, "spin_orbit_coupling_included": false, "bare_ionisation_energy_eV": 7.18, "bare_electron_affinity_eV": 3.1}, "film": {"formula": "Ga2AsP", "space_group": "P-4m2", "lattice_lengths_A": [3.912, 3.912, 5.561], "face": "(100)", "cells_in_the_ending": 1, "outer_planes_before_relaxing": "GaP, GaAs at 2.0 Å", "on_the_relaxed_bare_face": "each element's outermost atom lies at a depth of 0.0 Å for P, 0.5 Å for Ga and 2.1 Å for As", "note": "The lattice lengths are the unstrained crystal's, and the bare levels the strained film's.", "hse06_gap_eV": 1.76, "r2scan_rvv10_gap_without_spin_orbit_coupling_eV": 1.45, "spin_orbit_coupling_included": true, "bare_ionisation_energy_eV": 5.43, "bare_electron_affinity_eV": 3.67}, "fit": "3 cells of Ga₂AsP(100) on 4 of BeS(110), with [011] along [1-10], in 66.9 Å² and 160 atoms; the film is strained by +1.5% and +1.0% in the plane and −0.5% along its normal", "values": {"valence_offset_eV": 1.9, "conduction_offset_eV": -0.41, "work_of_separation_J_per_m2": 0.29, "shortest_distance_across_A": 2.2, "interface_dipole_eV": 0.15, "alignment": "straddling (type I), with the lower conduction edge in Ga₂AsP and the higher valence edge in Ga₂AsP"}, "standard_errors": {}, "definitions": {"valence_offset_eV": "The film's valence edge less the substrate's.", "conduction_offset_eV": "The film's conduction edge less the substrate's.", "work_of_separation_J_per_m2": "The energy to part the interface into two relaxed slabs, with the film still strained.", "shortest_distance_across_A": "The shortest distance between an atom of the substrate and one of the film.", "interface_dipole_eV": "How far joining raises the film's levels against the substrate's, from where a common vacuum level puts them."}, "search": ["the learned potential PET-MAD, with D3's dispersion, relaxed 32 placings of 2 pairs of endings, and has a work of separation of 0.30 J/m² for this one", "BeS ends, before relaxing and in one cell of its face, in BeS, BeS at 1.7 Å", "Ga₂AsP ends, before relaxing and in one cell of its face, in GaP, GaAs at 2.0 Å", "Ga₂AsP's indices are on its ordered cell's axes, and its (100) is the (110) face of its parent zincblende"], "other_endings": ["in the same DFT with Ga₂AsP ending in GaAs, GaP at 2.0 Å, which ranks 0.12 J/m² behind: valence offset +1.75 eV, conduction offset −0.57 eV, dipole −0.03 eV and work of separation 0.17 J/m², with a bare ionisation energy of 5.40 eV for Ga₂AsP and As–S nearest across (its joined cell's furthest atom, of Ga, moved 0.65 Å)"], "bonding": "shortest distance across 2.20 Å (P–Be, the film's atom first); contacts within 1.17 times their covalent radii and 0.7 Å of both atoms' shortest: P–Be 3.0 per nm² at 2.20–2.22 Å, P–S 1.5 per nm² at 2.20 Å, Ga–Be 1.5 per nm² at 2.27 Å, Ga–S 3.0 per nm² at 2.41–2.64 Å", "structure": {"cell_A": [[6.88, 0.0, 0.0], [0.0, 9.729, 0.0], [0.0, 0.0, 56.0]], "symbols": "Be S Be S Be S Be S Be S Be S Be S Be S Be S Be S Be S Be S Be S Be S Be S Be S Be S Be S Be S Be S Be S Be S Be S Be S Be S Be S Be S Be S Be S Be S Be S Be S Be S Be S Be S Be S Be S Be S Be S Be S Be S Be S Be S Be S Ga As Ga P Ga As Ga P Ga As Ga P Ga As Ga P Ga As Ga P Ga As Ga P Ga As Ga P Ga As Ga P Ga As Ga P Ga As Ga P Ga As Ga P Ga As Ga P Ga As Ga P Ga As Ga P Ga As Ga P Ga As Ga P Ga As Ga P Ga As Ga P", "substrate_atoms": 88, "positions_from_the_learned_potential_A": [[6.88, 9.39, 8.06], [1.72, 3.59, 7.57], [1.72, 2.43, 9.32], [0.0, 1.22, 9.37], [0.0, 9.73, 11.1], [1.72, 3.64, 11.07], [1.72, 2.43, 12.8], [0.0, 1.22, 12.8], [0.0, 0.0, 14.52], [1.72, 3.65, 14.52], [1.72, 2.43, 16.24], [0.0, 1.22, 16.24], [0.0, 0.0, 17.96], [1.72, 3.65, 17.96], [1.72, 2.43, 19.68], [0.0, 1.22, 19.68], [6.85, 9.7, 21.38], [1.72, 3.66, 21.34], [1.67, 2.31, 22.93], [6.83, 1.15, 23.12], [0.12, 0.15, 25.0], [1.62, 3.5, 24.54], [6.88, 4.53, 8.06], [1.72, 8.45, 7.57], [1.72, 7.3, 9.32], [0.0, 6.08, 9.37], [0.0, 4.86, 11.1], [1.72, 8.51, 11.07], [1.72, 7.3, 12.8], [0.0, 6.08, 12.8], [0.0, 4.86, 14.52], [1.72, 8.51, 14.52], [1.72, 7.3, 16.24], [0.0, 6.08, 16.24], [0.0, 4.86, 17.96], [1.72, 8.51, 17.96], [1.72, 7.3, 19.68], [0.0, 6.08, 19.68], [0.01, 4.88, 21.34], [1.73, 8.53, 21.4], [1.77, 7.37, 23.15], [0.02, 6.19, 23.05], [6.84, 4.56, 24.16], [1.81, 8.6, 24.9], [3.44, 9.39, 8.06], [5.16, 3.59, 7.57], [5.16, 2.43, 9.32], [3.44, 1.22, 9.37], [3.44, 9.73, 11.1], [5.16, 3.64, 11.07], [5.16, 2.43, 12.8], [3.44, 1.22, 12.8], [3.44, 0.0, 14.52], [5.16, 3.65, 14.52], [5.16, 2.43, 16.24], [3.44, 1.22, 16.24], [3.44, 0.0, 17.96], [5.16, 3.65, 17.96], [5.16, 2.43, 19.68], [3.44, 1.22, 19.68], [3.45, 0.0, 21.37], [5.17, 3.67, 21.41], [5.16, 2.46, 23.14], [3.46, 1.24, 23.05], [3.54, 0.13, 24.78], [5.16, 3.74, 24.86], [3.44, 4.53, 8.06], [5.16, 8.45, 7.57], [5.16, 7.3, 9.32], [3.44, 6.08, 9.37], [3.44, 4.86, 11.1], [5.16, 8.51, 11.07], [5.16, 7.3, 12.8], [3.44, 6.08, 12.8], [3.44, 4.86, 14.52], [5.16, 8.51, 14.52], [5.16, 7.3, 16.24], [3.44, 6.08, 16.24], [3.44, 4.86, 17.96], [5.16, 8.51, 17.96], [5.16, 7.3, 19.68], [3.44, 6.08, 19.68], [3.44, 4.89, 21.41], [5.14, 8.49, 21.43], [5.12, 7.25, 23.14], [3.41, 6.08, 23.21], [3.27, 4.7, 24.87], [5.25, 8.53, 24.91], [6.04, 7.16, 47.71], [1.27, 8.11, 48.43], [2.34, 7.36, 46.33], [4.58, 8.2, 46.2], [5.72, 7.4, 44.26], [1.17, 8.18, 44.31], [2.34, 7.36, 42.34], [4.59, 8.2, 42.34], [5.7, 7.39, 40.39], [1.14, 8.19, 40.39], [2.34, 7.36, 38.44], [4.59, 8.2, 38.44], [5.7, 7.39, 36.5], [1.14, 8.19, 36.5], [2.34, 7.36, 34.55], [4.59, 8.2, 34.55], [5.7, 7.39, 32.6], [1.14, 8.19, 32.6], [2.38, 7.33, 30.7], [4.62, 8.17, 30.6], [5.83, 7.26, 28.7], [1.17, 8.22, 28.8], [2.39, 7.43, 26.9], [4.58, 8.33, 27.0], [1.46, 0.68, 47.71], [3.56, 1.62, 48.43], [4.63, 0.87, 46.33], [6.88, 1.72, 46.2], [1.14, 0.91, 44.26], [3.47, 1.7, 44.31], [4.63, 0.88, 42.34], [6.88, 1.71, 42.34], [1.11, 0.91, 40.39], [3.43, 1.7, 40.39], [4.63, 0.88, 38.44], [6.88, 1.71, 38.44], [1.11, 0.91, 36.5], [3.43, 1.7, 36.5], [4.63, 0.88, 34.55], [6.88, 1.71, 34.55], [1.11, 0.91, 32.6], [3.43, 1.7, 32.6], [4.6, 0.87, 30.63], [6.82, 1.71, 30.7], [1.03, 0.91, 28.78], [3.3, 1.81, 28.79], [4.3, 1.07, 26.73], [6.73, 1.39, 26.82], [3.75, 3.92, 47.71], [5.86, 4.86, 48.43], [0.04, 4.11, 46.33], [2.29, 4.96, 46.2], [3.43, 4.15, 44.26], [5.76, 4.94, 44.31], [0.05, 4.12, 42.34], [2.29, 4.96, 42.34], [3.4, 4.15, 40.39], [5.73, 4.95, 40.39], [0.05, 4.12, 38.44], [2.29, 4.96, 38.44], [3.4, 4.15, 36.5], [5.73, 4.95, 36.5], [0.05, 4.12, 34.55], [2.29, 4.96, 34.55], [3.4, 4.15, 32.6], [5.73, 4.95, 32.6], [0.04, 4.11, 30.64], [2.29, 4.97, 30.7], [3.43, 4.25, 28.75], [5.8, 4.83, 28.59], [0.28, 3.69, 26.78], [2.37, 5.11, 26.83]], "relaxed_positions_A": [[6.88, 9.39, 8.06], [1.72, 3.59, 7.57], [1.72, 2.43, 9.32], [0.0, 1.22, 9.37], [0.0, 9.73, 11.1], [1.72, 3.64, 11.07], [1.72, 2.43, 12.8], [0.0, 1.22, 12.8], [0.0, 0.0, 14.52], [1.72, 3.65, 14.52], [1.72, 2.43, 16.24], [0.0, 1.22, 16.24], [0.0, 0.0, 17.96], [1.72, 3.65, 17.96], [1.72, 2.43, 19.68], [0.0, 1.22, 19.68], [6.85, 9.7, 21.41], [1.72, 3.66, 21.34], [1.67, 2.32, 22.95], [6.84, 1.15, 23.13], [0.12, 0.16, 25.03], [1.61, 3.51, 24.56], [6.88, 4.53, 8.06], [1.72, 8.45, 7.57], [1.72, 7.3, 9.32], [0.0, 6.08, 9.37], [0.0, 4.86, 11.1], [1.72, 8.51, 11.07], [1.72, 7.3, 12.8], [0.0, 6.08, 12.8], [0.0, 4.86, 14.52], [1.72, 8.51, 14.52], [1.72, 7.3, 16.24], [0.0, 6.08, 16.24], [0.0, 4.86, 17.96], [1.72, 8.51, 17.96], [1.72, 7.3, 19.68], [0.0, 6.08, 19.68], [0.0, 4.87, 21.35], [1.72, 8.52, 21.41], [1.77, 7.36, 23.17], [0.01, 6.16, 23.07], [6.81, 4.55, 24.23], [1.81, 8.6, 24.92], [3.44, 9.39, 8.06], [5.16, 3.59, 7.57], [5.16, 2.43, 9.32], [3.44, 1.22, 9.37], [3.44, 9.73, 11.1], [5.16, 3.64, 11.07], [5.16, 2.43, 12.8], [3.44, 1.22, 12.8], [3.44, 0.0, 14.52], [5.16, 3.65, 14.52], [5.16, 2.43, 16.24], [3.44, 1.22, 16.24], [3.44, 0.0, 17.96], [5.16, 3.65, 17.96], [5.16, 2.43, 19.68], [3.44, 1.22, 19.68], [3.45, -0.01, 21.38], [5.17, 3.66, 21.4], [5.15, 2.45, 23.14], [3.45, 1.23, 23.05], [3.53, 0.15, 24.8], [5.12, 3.69, 24.86], [3.44, 4.53, 8.06], [5.16, 8.45, 7.57], [5.16, 7.3, 9.32], [3.44, 6.08, 9.37], [3.44, 4.86, 11.1], [5.16, 8.51, 11.07], [5.16, 7.3, 12.8], [3.44, 6.08, 12.8], [3.44, 4.86, 14.52], [5.16, 8.51, 14.52], [5.16, 7.3, 16.24], [3.44, 6.08, 16.24], [3.44, 4.86, 17.96], [5.16, 8.51, 17.96], [5.16, 7.3, 19.68], [3.44, 6.08, 19.68], [3.44, 4.89, 21.43], [5.14, 8.48, 21.43], [5.12, 7.25, 23.18], [3.41, 6.08, 23.22], [3.27, 4.7, 24.89], [5.25, 8.54, 24.93], [6.06, 7.17, 47.75], [1.29, 8.11, 48.47], [2.36, 7.36, 46.37], [4.6, 8.2, 46.24], [5.74, 7.4, 44.29], [1.19, 8.18, 44.35], [2.36, 7.36, 42.38], [4.6, 8.2, 42.37], [5.72, 7.4, 40.43], [1.16, 8.19, 40.43], [2.36, 7.36, 38.48], [4.6, 8.2, 38.48], [5.72, 7.4, 36.53], [1.16, 8.19, 36.53], [2.36, 7.36, 34.59], [4.6, 8.2, 34.59], [5.72, 7.4, 32.64], [1.16, 8.19, 32.64], [2.4, 7.33, 30.73], [4.63, 8.17, 30.64], [5.84, 7.27, 28.74], [1.18, 8.23, 28.83], [2.41, 7.44, 26.94], [4.59, 8.34, 27.03], [1.47, 0.68, 47.75], [3.58, 1.62, 48.47], [4.65, 0.87, 46.37], [6.89, 1.72, 46.24], [1.16, 0.91, 44.29], [3.48, 1.7, 44.35], [4.65, 0.88, 42.38], [6.9, 1.72, 42.37], [1.13, 0.91, 40.43], [3.45, 1.7, 40.43], [4.65, 0.88, 38.48], [6.9, 1.72, 38.48], [1.13, 0.91, 36.53], [3.45, 1.7, 36.53], [4.65, 0.88, 34.59], [6.9, 1.72, 34.59], [1.13, 0.91, 32.64], [3.45, 1.7, 32.64], [4.61, 0.87, 30.66], [6.84, 1.71, 30.74], [1.03, 0.92, 28.8], [3.32, 1.8, 28.81], [4.29, 1.1, 26.72], [6.73, 1.41, 26.84], [3.77, 3.92, 47.75], [5.87, 4.86, 48.47], [0.06, 4.12, 46.37], [2.31, 4.96, 46.24], [3.45, 4.16, 44.29], [5.78, 4.94, 44.35], [0.07, 4.12, 42.38], [2.31, 4.96, 42.37], [3.42, 4.15, 40.43], [5.74, 4.95, 40.43], [0.07, 4.12, 38.48], [2.31, 4.96, 38.48], [3.42, 4.15, 36.53], [5.74, 4.95, 36.53], [0.07, 4.12, 34.59], [2.31, 4.96, 34.59], [3.42, 4.15, 32.64], [5.74, 4.95, 32.64], [0.07, 4.1, 30.69], [2.32, 4.97, 30.73], [3.47, 4.24, 28.81], [5.84, 4.84, 28.64], [0.39, 3.7, 26.89], [2.42, 5.11, 26.87]], "largest_force_eV_per_A": 0.015}, "run_times": ["structure search with the learned potential PET-MAD and D3 (160 atoms): 370 s on 16 vCPUs (AMD EPYC).", "r²SCAN+rVV10 potentials and edges of a bulk crystal in our DFT code, 2 runs (2 to 4 atoms): 4 to 7 s each on 16 vCPUs (AMD EPYC, Intel Xeon).", "HSE06 band edges of a bulk crystal in our DFT code, 2 runs (2 to 4 atoms): 6 s each on 16 vCPUs (AMD EPYC).", "r²SCAN+rVV10 relaxation of a slab in our DFT code, 5 runs (72 to 160 atoms): 56 to 270 s each on 16 vCPUs (Intel Xeon).", "r²SCAN+rVV10 single point of a slab in our DFT code, 5 runs (72 to 160 atoms): 32 to 252 s each on 16 vCPUs (Intel Xeon)."]}